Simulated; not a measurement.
{"material": "P6₃/mmc Sm(0001) on F-43m GaSb(110)", "family": "metals on semiconductors and insulators", "design": {"substrate": "GaSb", "film": "Sm", "fit": 1}, "method": "One abrupt interface between two stoichiometric slabs in vacuum, at 0 K, with the film strained to the substrate. Indices are on the axes of each space group's standard setting. Each crystal was relaxed beforehand in r²SCAN+rVV10 in VASP. The learned potential PET-MAD ranked its faces and endings, and with D3 chose the arrangement, and but for magnetic metals and some other magnets set the film's thinning and inner displacements and each slab's far face, which DFT holds as they are. r²SCAN+rVV10 in our DFT code (PAW, 480 eV, dipole correction) relaxed up to 6 Å on each side of the interface, and the same atoms of each slab alone, for up to three pairs of endings. The values are those of the pair with the highest work of separation less the cost of its two cuts, which is the potential's less what the bare slabs gain in DFT. Band edges are those of the unstrained bulk crystals in HSE06, plus any spin–orbit shift from r²SCAN in VASP, lined up by the atoms' potentials in each slab's middle, and followed to the interface along any field there.", "check_against_measurements": {"summary": "The barriers were compared with published measurements on 249 pairs, whatever face was measured and with a pair's two barriers related by its measured gap, and were 0.45 eV off for electrons and 0.53 for holes (root mean square), with the largest misses on wide gaps. Their differences between two substrates under one metal beat predicting none, though for electrons only narrowly without the gaps of over 5 eV, but those between two metals on one substrate didn't: they were 0.44 eV off against 0.38, though 70% of those measured at 0.2 eV or more had the right sign. The works were compared with those of 62 pairs, mostly from liquid drops on ceramics or glass and then raised by 28% (the median by which the solid metals' calculated surface energies exceed their liquids' measured surface tensions), and were 0.76 J/m² too high on average, most of all on nitrides, SiC and diamond, and their differences were worse than predicting none (1.04 against 0.54 J/m²). The dipole is unchecked. Where two metals' barriers were calculated to differ by 0.65 eV or more, the measured difference was typically a third of that, so a ranking of metals is the calculation's, and may not hold in real contacts. The 25 electron barriers that were calculated at 0.6 eV or less, with 1.5 eV or more for holes, were 0.5 eV too low on average. About a fifth of the library was added after this comparison: most of its magnets, ordered alloys and semimetals, every crystal of over 24 atoms, and those with Pr, Nd or a noble gas. Eleven electron barriers with those metals, seven of them Cr's, were then 0.77 eV off, or 0.43 without Cr on BN, which was 2.2 eV too low. Three more were stopped unfinished.", "properties": {"electron barrier": {"bar": "missed, with an error in a change of substrate of 0.63 eV, against a bar of 0.40 and 1.31 for predicting no change", "least_change_taken_as_resolved": "0.65 eV"}, "hole barrier": {"bar": "missed, with an error in a change of substrate of 0.80 eV, against a bar of 0.40 and 1.71 for predicting no change", "least_change_taken_as_resolved": "0.8 eV"}}, "failed": {"a barrier's change between two metals on one substrate": "an error of 0.44 eV, against a bar of 0.40 and 0.38 for predicting no change", "work of separation": "an error in a change of 1.04 J/m², against a bar of 0.45 and 0.54 for predicting no change"}}, "known_limit": "Against measurements of liquid metals on crystals with a gap, this method's works of separation did worse than predicting no change. They are those of ideal, clean faces, and can be many times the measured ones, above all on diamond, SiC and nitrides. Where our DFT code holds a lanthanide's 4f shell in the core, it uses pslibrary's PAW files with an added f projector. That projector was set by agreement with VASP, so a repeat in VASP isn't wholly independent. Our DFT code often warns that a k-mesh, which is shifted off Γ, lacks the crystal's symmetry. For 107 bulk crystals with that warning, the HSE06 gaps were within 0.1 eV of VASP's. Its effect on the slabs is untested.", "warnings": ["The 4f electrons of Sm are held in the core, as for a trivalent atom, by pslibrary's PAW files with an added f projector that was set by agreement with VASP.", "Nothing tests how far the two crystals would react in time, or whether this interface could be grown. Other faces, endings or oxygen contents can give very different values."], "substrate": {"formula": "GaSb", "space_group": "F-43m", "lattice_lengths_A": [6.11, 6.11, 6.11], "face": "(110)", "cells_in_the_ending": 1, "outer_planes_before_relaxing": "GaSb, GaSb at 2.2 Å", "on_the_relaxed_bare_face": "each element's outermost atom lies at a depth of 0.0 Å for Sb and 0.8 Å for Ga", "hse06_gap_eV": 0.61, "r2scan_rvv10_gap_without_spin_orbit_coupling_eV": 0.49, "spin_orbit_coupling_included": true, "bare_ionisation_energy_eV": 4.56, "bare_electron_affinity_eV": 3.94}, "film": {"formula": "Sm", "space_group": "P6_3/mmc", "lattice_lengths_A": [3.631, 3.631, 11.685], "face": "(0001)", "cells_in_the_ending": 1, "outer_planes_before_relaxing": "Sm, Sm at 2.9 Å", "note": "The lattice lengths are the unstrained crystal's, and the bare levels the strained film's.", "bare_work_function_eV": 3.41}, "fit": "12 cells of Sm(0001) on 5 of GaSb(110), with [1-210] along [1-11], in 132.0 Å² and 158 atoms; the film is strained by −0.9% and −2.9% in the plane and +1.2% along its normal", "values": {"electron_barrier_eV": 0.36, "hole_barrier_eV": 0.25, "work_of_separation_J_per_m2": 2.04, "shortest_distance_across_A": 2.92, "interface_dipole_eV": -0.89}, "standard_errors": {}, "definitions": {"electron_barrier_eV": "The substrate's conduction edge less the Fermi level.", "hole_barrier_eV": "The Fermi level less the substrate's valence edge.", "work_of_separation_J_per_m2": "The energy to part the interface into two relaxed slabs, with the film still strained.", "shortest_distance_across_A": "The shortest distance between an atom of the substrate and one of the film.", "interface_dipole_eV": "How far joining raises the film's levels against the substrate's, from where a common vacuum level puts them."}, "search": ["the learned potential PET-MAD, with D3's dispersion, relaxed 32 placings, and has a work of separation of 2.05 J/m² for this one", "GaSb ends, before relaxing and in one cell of its face, in GaSb, GaSb at 2.2 Å", "Sm ends, before relaxing and in one cell of its face, in Sm, Sm at 2.9 Å", "the potential has no spin, and was given Y in place of Sm"], "other_endings": [], "bonding": "shortest distance across 2.92 Å (Sm–Ga, the film's atom first); contacts within 1.17 times their covalent radii and 0.7 Å of both atoms' shortest: Sm–Ga 12.1 per nm² at 2.92–3.59 Å, Sm–Sb 12.1 per nm² at 3.04–3.71 Å", "structure": {"cell_A": [[-8.64, 6.11, 0.0], [-4.32, -12.219, 0.0], [0.0, 0.0, 46.08]], "symbols": "Ga Sb Ga Sb Ga Sb Ga Sb Ga Sb Ga Sb Ga Sb Ga Sb Ga Sb Ga Sb Ga Sb Ga Sb Ga Sb Ga Sb Ga Sb Ga Sb Ga Sb Ga Sb Ga Sb Ga Sb Ga Sb Ga Sb Ga Sb Ga Sb Ga Sb Ga Sb Ga Sb Ga Sb Ga Sb Ga Sb Ga Sb Ga Sb Ga Sb Ga Sb Ga Sb Ga Sb Ga Sb Ga Sb Ga Sb Ga Sb Ga Sb Ga Sb Ga Sb Ga Sb Ga Sb Ga Sb Ga Sb Ga Sb Ga Sb Ga Sb Ga Sb Ga Sb Ga Sb Ga Sb Ga Sb Sm Sm Sm Sm Sm Sm Sm Sm Sm Sm Sm Sm Sm Sm Sm Sm Sm Sm Sm Sm Sm Sm Sm Sm Sm Sm Sm Sm Sm Sm Sm Sm Sm Sm Sm Sm Sm Sm Sm Sm Sm Sm Sm Sm Sm Sm Sm Sm", "substrate_atoms": 110, "positions_from_the_learned_potential_A": [[-4.33, -5.65, 7.36], [-6.49, -4.37, 6.58], [-6.48, -3.08, 8.91], [-4.32, -1.54, 9.04], [-8.64, -6.1, 11.19], [-6.48, -4.56, 11.15], [-6.48, -3.05, 13.33], [-8.64, -1.53, 13.33], [-8.64, -6.11, 15.49], [-6.48, -4.58, 15.49], [-6.48, -3.05, 17.65], [-8.64, -1.53, 17.65], [-8.64, -6.11, 19.81], [-6.48, -4.58, 19.81], [-6.48, -3.05, 21.97], [-8.64, -1.53, 21.97], [-8.65, -6.02, 24.06], [-6.45, -4.55, 24.17], [-6.49, -3.04, 26.38], [-8.68, -1.55, 26.36], [-8.61, -6.95, 28.49], [-6.85, -4.75, 28.47], [-4.33, 0.46, 7.36], [-6.49, 1.74, 6.58], [-6.48, 3.03, 8.91], [-8.64, -7.65, 9.04], [-8.64, 0.01, 11.19], [-6.48, 1.55, 11.15], [-6.48, 3.05, 13.33], [-8.64, 4.58, 13.33], [-8.64, 0.0, 15.49], [-6.48, 1.53, 15.49], [-6.48, 3.05, 17.65], [-8.64, 4.58, 17.65], [-8.64, 0.0, 19.81], [-6.48, 1.53, 19.81], [-6.48, 3.05, 21.97], [-8.64, 4.58, 21.97], [-8.68, -0.03, 24.14], [-6.53, 1.49, 24.11], [-6.54, 3.01, 26.26], [-8.66, 4.66, 26.4], [-8.76, -0.18, 28.63], [-6.46, 1.51, 28.49], [-8.65, 0.46, 7.36], [-2.17, -4.37, 6.58], [-2.16, -3.08, 8.91], [-8.64, 4.57, 9.04], [-4.32, -6.1, 11.19], [-2.16, -4.56, 11.15], [-2.16, -3.05, 13.33], [-4.32, -1.53, 13.33], [-4.32, -6.11, 15.49], [-2.16, -4.58, 15.49], [-2.16, -3.05, 17.65], [-4.32, -1.53, 17.65], [-4.32, -6.11, 19.81], [-2.16, -4.58, 19.81], [-2.16, -3.05, 21.97], [-4.32, -1.53, 21.97], [-4.29, -6.08, 24.1], [-2.15, -4.56, 24.13], [-2.17, -2.97, 26.23], [-4.31, -1.42, 26.46], [-4.36, -6.2, 28.6], [-2.21, -4.43, 28.46], [-4.33, -11.76, 7.36], [-6.49, -10.48, 6.58], [-6.48, -9.19, 8.91], [-4.32, -7.65, 9.04], [-4.32, 0.01, 11.19], [-6.48, -10.67, 11.15], [-6.48, -9.16, 13.33], [-8.64, -7.64, 13.33], [-4.32, 0.0, 15.49], [-2.16, 1.53, 15.49], [-6.48, -9.16, 17.65], [-8.64, -7.64, 17.65], [-4.32, 0.0, 19.81], [-2.16, 1.53, 19.81], [-6.48, -9.16, 21.97], [-8.64, -7.64, 21.97], [-4.35, -0.03, 24.17], [-2.15, 1.45, 24.08], [-6.42, -9.04, 26.02], [-8.68, -7.74, 26.05], [-3.7, -0.0, 28.72], [-6.35, -9.93, 28.48], [-8.65, -5.65, 7.36], [-10.81, -4.37, 6.58], [-10.8, -3.08, 8.91], [-8.64, -1.54, 9.04], [-4.32, -12.2, 11.19], [-10.8, -4.56, 11.15], [-10.8, -3.05, 13.33], [-4.32, -7.64, 13.33], [0.0, 0.0, 15.49], [-10.8, -4.58, 15.49], [-10.8, -3.05, 17.65], [-4.32, -7.64, 17.65], [0.0, 0.0, 19.81], [-10.8, -4.58, 19.81], [-10.8, -3.05, 21.97], [-4.32, -7.64, 21.97], [-8.61, 6.08, 24.14], [-10.83, -4.56, 24.14], [-10.81, -3.15, 26.39], [-4.26, -7.56, 26.29], [-0.48, -0.03, 28.68], [-10.61, -4.96, 28.46], [-7.62, -3.96, 39.5], [-8.44, -2.07, 36.68], [-6.44, -2.3, 33.7], [-8.44, -2.38, 30.62], [-7.98, -7.52, 39.5], [-8.8, -5.64, 36.68], [-6.72, -5.77, 33.74], [-8.81, -5.61, 31.02], [-4.02, 1.13, 39.5], [-4.84, 3.02, 36.68], [-7.1, -9.32, 33.69], [-4.71, 2.94, 30.61], [-4.38, -2.43, 39.5], [-5.2, -0.54, 36.68], [-3.24, -0.74, 33.82], [-5.41, -0.53, 31.0], [-4.74, -5.99, 39.5], [-5.56, -4.11, 36.68], [-3.39, -4.27, 33.73], [-5.3, -4.15, 30.96], [-5.1, -9.56, 39.5], [-5.92, -7.67, 36.68], [-3.94, -7.82, 33.7], [-6.04, -7.57, 30.65], [-1.14, -0.9, 39.5], [-1.96, 0.98, 36.68], [-4.2, -11.42, 33.75], [-2.02, 0.83, 31.08], [-10.14, 1.64, 39.5], [-2.32, -2.58, 36.68], [-8.94, 3.44, 33.7], [-2.29, -2.35, 30.74], [-10.5, -1.92, 39.5], [-2.68, -6.15, 36.68], [-9.2, -0.26, 33.75], [-2.54, -6.3, 30.93], [-10.86, -5.48, 39.5], [-11.68, -3.6, 36.68], [-9.72, -3.71, 33.68], [-11.97, -3.62, 30.76], [-6.9, 3.17, 39.5], [-7.72, 5.06, 36.68], [-9.96, -7.36, 33.74], [-7.55, 5.03, 30.86], [-7.26, -0.39, 39.5], [-8.08, 1.49, 36.68], [-6.02, 1.4, 33.72], [-8.24, 1.52, 30.96]], "relaxed_positions_A": [[-4.33, -5.65, 7.36], [-6.49, -4.37, 6.58], [-6.48, -3.08, 8.91], [-4.32, -1.54, 9.04], [-8.64, -6.1, 11.19], [-6.48, -4.56, 11.15], [-6.48, -3.05, 13.33], [-8.64, -1.53, 13.33], [-8.64, -6.11, 15.49], [-6.48, -4.58, 15.49], [-6.48, -3.05, 17.65], [-8.64, -1.53, 17.65], [-8.64, -6.11, 19.81], [-6.48, -4.58, 19.81], [-6.48, -3.05, 21.97], [-8.64, -1.53, 21.97], [-8.64, -6.03, 24.08], [-6.45, -4.54, 24.17], [-6.47, -3.08, 26.42], [-8.65, -1.55, 26.37], [-8.7, -6.92, 28.53], [-6.77, -4.86, 28.48], [-4.33, 0.46, 7.36], [-6.49, 1.74, 6.58], [-6.48, 3.03, 8.91], [-8.64, -7.65, 9.04], [-8.64, 0.01, 11.19], [-6.48, 1.55, 11.15], [-6.48, 3.05, 13.33], [-8.64, 4.58, 13.33], [-8.64, 0.0, 15.49], [-6.48, 1.53, 15.49], [-6.48, 3.05, 17.65], [-8.64, 4.58, 17.65], [-8.64, 0.0, 19.81], [-6.48, 1.53, 19.81], [-6.48, 3.05, 21.97], [-8.64, 4.58, 21.97], [-8.67, -0.04, 24.15], [-6.53, 1.49, 24.11], [-6.55, 3.03, 26.24], [-8.67, 4.67, 26.4], [-8.76, -0.1, 28.6], [-6.47, 1.55, 28.46], [-8.65, 0.46, 7.36], [-2.17, -4.37, 6.58], [-2.16, -3.08, 8.91], [-8.64, 4.57, 9.04], [-4.32, -6.1, 11.19], [-2.16, -4.56, 11.15], [-2.16, -3.05, 13.33], [-4.32, -1.53, 13.33], [-4.32, -6.11, 15.49], [-2.16, -4.58, 15.49], [-2.16, -3.05, 17.65], [-4.32, -1.53, 17.65], [-4.32, -6.11, 19.81], [-2.16, -4.58, 19.81], [-2.16, -3.05, 21.97], [-4.32, -1.53, 21.97], [-4.28, -6.06, 24.08], [-2.14, -4.55, 24.14], [-2.18, -2.98, 26.27], [-4.31, -1.42, 26.45], [-4.26, -6.37, 28.58], [-2.26, -4.45, 28.51], [-4.33, -11.76, 7.36], [-6.49, -10.48, 6.58], [-6.48, -9.19, 8.91], [-4.32, -7.65, 9.04], [-4.32, 0.01, 11.19], [-6.48, -10.67, 11.15], [-6.48, -9.16, 13.33], [-8.64, -7.64, 13.33], [-4.32, 0.0, 15.49], [-2.16, 1.53, 15.49], [-6.48, -9.16, 17.65], [-8.64, -7.64, 17.65], [-4.32, 0.0, 19.81], [-2.16, 1.53, 19.81], [-6.48, -9.16, 21.97], [-8.64, -7.64, 21.97], [-4.36, -0.03, 24.18], [-2.15, 1.45, 24.08], [-6.42, -9.04, 26.02], [-8.68, -7.73, 26.07], [-3.73, 0.08, 28.67], [-6.36, -9.89, 28.5], [-8.65, -5.65, 7.36], [-10.81, -4.37, 6.58], [-10.8, -3.08, 8.91], [-8.64, -1.54, 9.04], [-4.32, -12.2, 11.19], [-10.8, -4.56, 11.15], [-10.8, -3.05, 13.33], [-4.32, -7.64, 13.33], [0.0, 0.0, 15.49], [-10.8, -4.58, 15.49], [-10.8, -3.05, 17.65], [-4.32, -7.64, 17.65], [0.0, 0.0, 19.81], [-10.8, -4.58, 19.81], [-10.8, -3.05, 21.97], [-4.32, -7.64, 21.97], [-8.62, 6.07, 24.15], [-10.82, -4.57, 24.12], [-10.79, -3.14, 26.34], [-4.24, -7.58, 26.22], [-0.41, 0.07, 28.65], [-10.61, -4.88, 28.42], [-7.65, -4.0, 39.63], [-8.47, -2.11, 36.81], [-6.48, -2.32, 33.75], [-8.44, -2.52, 30.35], [-8.01, -7.56, 39.63], [-8.83, -5.68, 36.81], [-6.73, -5.76, 33.83], [-8.83, -5.56, 31.11], [-4.05, 1.09, 39.63], [-4.87, 2.98, 36.81], [-7.06, -9.34, 33.79], [-4.71, 2.87, 30.71], [-4.41, -2.47, 39.63], [-5.23, -0.58, 36.81], [-3.32, -0.79, 33.86], [-5.48, -0.57, 30.95], [-4.77, -6.03, 39.63], [-5.59, -4.15, 36.81], [-3.34, -4.29, 33.81], [-5.18, -4.14, 30.99], [-5.13, -9.6, 39.63], [-5.95, -7.71, 36.81], [-3.99, -7.83, 33.8], [-6.05, -7.51, 30.72], [-1.17, -0.94, 39.63], [-1.99, 0.94, 36.81], [-4.15, -11.48, 33.83], [-2.04, 0.78, 31.16], [-10.17, 1.6, 39.63], [-2.35, -2.62, 36.81], [-8.96, 3.47, 33.78], [-2.29, -2.29, 30.76], [-10.53, -1.96, 39.63], [-2.71, -6.18, 36.81], [-9.15, -0.25, 33.9], [-2.51, -6.44, 31.05], [-10.89, -5.52, 39.63], [-11.71, -3.64, 36.81], [-9.77, -3.63, 33.72], [-12.08, -3.63, 30.77], [-6.93, 3.13, 39.63], [-7.75, 5.02, 36.81], [-9.94, -7.39, 33.81], [-7.5, 5.0, 30.85], [-7.29, -0.43, 39.63], [-8.11, 1.45, 36.81], [-6.0, 1.42, 33.78], [-8.24, 1.49, 31.03]], "largest_force_eV_per_A": 0.074}, "run_times": ["structure search with the learned potential PET-MAD and D3 (158 atoms): 198 s on 16 vCPUs (AMD EPYC).", "r²SCAN+rVV10 potentials and edges of a bulk crystal in our DFT code (2 atoms): 4 s on 16 vCPUs (AMD EPYC).", "HSE06 band edges of a bulk crystal in our DFT code (2 atoms): 8 s on 16 vCPUs (AMD EPYC).", "r²SCAN+rVV10 relaxation of a slab in our DFT code, 2 runs (110 to 158 atoms): 84 to 594 s each on 16 vCPUs (AMD EPYC).", "r²SCAN+rVV10 single point of a slab in our DFT code (158 atoms): 487 s on 60 vCPUs (Intel Xeon).", "r²SCAN+rVV10 single point of a slab in our DFT code (110 atoms): 365 s on 16 vCPUs (Intel Xeon).", "r²SCAN+rVV10 relaxation of a slab in our DFT code (48 atoms): 214 s on 16 vCPUs (Intel Xeon).", "r²SCAN+rVV10 single point of a slab in our DFT code (48 atoms): 329 s on 16 vCPUs (Intel Xeon)."]}